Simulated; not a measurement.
{"series": "Core-level shifts of Mg in tetragonal SrTiO₃", "what_changes": "its site, its partner and the charge", "about": "These values are gathered from the members' own records, and the series may have further members that aren't given here. A pair of members is compared in the methods that have both. The methods disagree on it if two put it in opposite orders, each by more than any stated margin, and it's otherwise too close to tell if one is within that margin. Signs are counted likewise. A percentage is null where the mean size is within the margin. Agreement between methods doesn't show that they're right.", "quantities": [{"quantity": "its Mg 2p shift, against the line of Mg_Ti(-2) in the same crystal, in eV", "methods_and_checks": ["Each is a ΔSCF shift in VASP, with a whole core hole, on r²SCAN's structure in a cell of 130 sites, and is positive for a higher binding energy. A small v is a vacancy. This method missed its lab check: r²SCAN's shifts of hosts' atoms were a mean 56% off those measured for the same bonds at surfaces, at interfaces and in films, mostly too large at charged defects and too small at neutral ones, and its shifts of guests were 89% off. That of Si–H in silicon had the wrong sign, and no metal's line was checked. In our test on one pair of gas molecules, the frozen core of this PAW file for Mg made the Mg 2p shift 13% larger than all-electron ΔSCF's in PySCF."], "members": [{"member": "Al_Ti–Mg_Ti(-1)", "note": "The Mg has 5 O at 1.97 to 2.02 Å.", "r²SCAN": 0.46, "HSE06": 0.48, "PBEsol": 0.45}, {"member": "F_O–Mg_Ti(-1)", "note": "The Mg has 5 O at 1.99 to 2.02 Å and 1 F at 2.00 Å. The site of O that holds F is of kind 2 of 2, which has 2 Ti at 1.96 Å and 4 Sr at 2.76 Å in the perfect crystal.", "r²SCAN": 0.24, "HSE06": 0.26, "PBEsol": 0.23}, {"member": "Mg_Ti–H_i(-1)", "note": "The Mg has 6 O at 1.95 to 2.08 Å and 1 H at 1.98 Å.", "r²SCAN": 0.18, "HSE06": 0.18, "PBEsol": 0.16}, {"member": "Mg_Ti–Nb_Ti(-1)", "note": "The Mg has 6 O at 2.01 to 2.03 Å.", "r²SCAN": -0.01, "HSE06": 0.0, "PBEsol": -0.01}, {"member": "Mg_Ti–v_O(0)", "note": "The Mg has 5 O at 1.93 to 2.00 Å. The empty site of O is of kind 2 of 2, which has 2 Ti at 1.96 Å and 4 Sr at 2.76 Å in the perfect crystal.", "r²SCAN": 0.35, "HSE06": 0.39, "PBEsol": 0.34}], "agreement": {"margin": 0.1, "all methods": {"on_each_member's_sign": {"agree": 4, "disagree": 0, "too_close_to_tell": 1}, "on_each_pair's_order": {"agree": 8, "disagree": 0, "too_close_to_tell": 2}}, "HSE06 against r²SCAN": {"on_each_member's_sign": {"agree": 4, "disagree": 0, "too_close_to_tell": 1}, "on_each_pair's_order": {"agree": 8, "disagree": 0, "too_close_to_tell": 2}, "mean_difference": 0.018, "mean_absolute_difference_as_percent_of_the_mean_size": 7.3, "mean_absolute_difference_in_changes_between_members_as_percent_of_their_mean_size": 8.1}, "PBEsol against r²SCAN": {"on_each_member's_sign": {"agree": 4, "disagree": 0, "too_close_to_tell": 1}, "on_each_pair's_order": {"agree": 9, "disagree": 0, "too_close_to_tell": 1}, "mean_difference": -0.01, "mean_absolute_difference_as_percent_of_the_mean_size": 4.0, "mean_absolute_difference_in_changes_between_members_as_percent_of_their_mean_size": 3.6}}}]}